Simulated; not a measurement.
{"formula": "Ra2HgF8", "space_group": "Immm", "property": "Bader charges", "method": {"name": "r²SCAN, with Bader's analysis of the density", "program": "our DFT code", "known_error": "In our tests on over 100 crystals, our DFT code's and VASP's mean charges of an element differed by 0.01 e in the median, and by about 0.3 e at most, in perchlorates, where our DFT code's match a calculation with all the electrons."}, "notes": ["Sites are numbered by element in the order of the structure's list, and are given only where an element's atoms differ by 0.05 e or more.", "A Bader charge is not an oxidation state: in a salt it's usually smaller, and in an alloy it also counts how the atoms share the space.", "Our own script averages the atoms' charges, and gives any maximum of the density on a bond between two like atoms of a non-metal or metalloid to those atoms.", "Electrons between the atoms, as in an electride, count as an atom's unless the density has a maximum there.", "The values leave out spin–orbit coupling.", "The remaining notes are on the crystal's structure and ground state.", "Nearly all the compounds of Ra from which the hull is built are copies of like elements' compounds, so a missing competing phase is likelier than usual.", "Without a U, r²SCAN can turn an insulating oxide or halide with moments into a metal.", "r²SCAN can give a metal moments that are too large, or that the real one lacks, and can choose the wrong order."], "caution": "The crystal's structure or ground state is in some doubt; see the notes after the results.", "values": {"mean_charges_e": {"Ra": 1.78, "Hg": 1.78, "F": -0.67}, "charges_of_unlike_sites_e": {"F1": -0.7, "F2": -0.8, "F3": -0.58}, "mean_basin_volumes_Å3": {"Ra": 25.9, "Hg": 15.0, "F": 14.2}}, "structure": {"cell": {"a": 4.784, "b": 5.442, "c": 13.838}, "sites": [["Ra", "4i", 0, 0, 0.3324], ["Hg", "2a", 0, 0, 0], ["F", "4h", 0, 0.2639, 0.5], ["F", "4j", 0.5, 0, 0.2282], ["F", "8l", 0, 0.2415, 0.1087]], "relaxed_in": "r²SCAN", "starting_structure": "a guess, made by putting other elements into another crystal's structure, with its cell estimated from like compounds, by learned potentials and a fit to DFT's volumes"}, "ground_state": {"method": "r²SCAN", "program": "our DFT code", "energy_above_hull_meV_per_atom": 15, "magnetic_order": "ferromagnetic", "kind_of_order_is_decided_in_this_method": false}, "notes_on_the_results": {"notes": ["The remaining notes are on the crystal's structure and ground state.", "The magnetic order is undecided, since the lowest states are too close to rank with confidence."]}, "run_times": {"this_property": ["Our DFT code, r²SCAN single point with Bader charges (11 atoms, 480 k-points, spin-polarised): 38 s on 16 vCPUs (Intel Xeon)."]}}